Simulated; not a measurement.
{"material": "P4/mbm Hf₃Si₂(110) on F-43m GaSb(110)", "family": "metals on semiconductors and insulators", "design": {"substrate": "GaSb", "film": "Hf3Si2", "fit": 1}, "method": "One abrupt interface between two stoichiometric slabs in vacuum, at 0 K, with the film strained to the substrate. Indices are on the axes of each space group's standard setting. Each crystal was relaxed beforehand in r²SCAN+rVV10 in VASP. The learned potential PET-MAD ranked its faces and endings, and with D3 chose the arrangement, and but for magnetic metals and some other magnets set the film's thinning and inner displacements and each slab's far face, which DFT holds as they are. r²SCAN+rVV10 in our DFT code (PAW, 480 eV, dipole correction) relaxed up to 6 Å on each side of the interface, and the same atoms of each slab alone, for up to three pairs of endings. The values are those of the pair with the highest work of separation less the cost of its two cuts, which is the potential's less what the bare slabs gain in DFT. Band edges are those of the unstrained bulk crystals in HSE06, plus any spin–orbit shift from r²SCAN in VASP, lined up by the atoms' potentials in each slab's middle, and followed to the interface along any field there.", "check_against_measurements": {"summary": "The barriers were compared with published measurements on 249 pairs, whatever face was measured and with a pair's two barriers related by its measured gap, and were 0.45 eV off for electrons and 0.53 for holes (root mean square), with the largest misses on wide gaps. Their differences between two substrates under one metal beat predicting none, though for electrons only narrowly without the gaps of over 5 eV, but those between two metals on one substrate didn't: they were 0.44 eV off against 0.38, though 70% of those measured at 0.2 eV or more had the right sign. The works were compared with those of 62 pairs, mostly from liquid drops on ceramics or glass and then raised by 28% (the median by which the solid metals' calculated surface energies exceed their liquids' measured surface tensions), and were 0.76 J/m² too high on average, most of all on nitrides, SiC and diamond, and their differences were worse than predicting none (1.04 against 0.54 J/m²). The dipole is unchecked. Where two metals' barriers were calculated to differ by 0.65 eV or more, the measured difference was typically a third of that, so a ranking of metals is the calculation's, and may not hold in real contacts. The 25 electron barriers that were calculated at 0.6 eV or less, with 1.5 eV or more for holes, were 0.5 eV too low on average. About a fifth of the library was added after this comparison: most of its magnets, ordered alloys and semimetals, every crystal of over 24 atoms, and those with Pr, Nd or a noble gas. Eleven electron barriers with those metals, seven of them Cr's, were then 0.77 eV off, or 0.43 without Cr on BN, which was 2.2 eV too low. Three more were stopped unfinished.", "properties": {"electron barrier": {"bar": "missed, with an error in a change of substrate of 0.63 eV, against a bar of 0.40 and 1.31 for predicting no change", "least_change_taken_as_resolved": "0.65 eV"}, "hole barrier": {"bar": "missed, with an error in a change of substrate of 0.80 eV, against a bar of 0.40 and 1.71 for predicting no change", "least_change_taken_as_resolved": "0.8 eV"}}, "failed": {"a barrier's change between two metals on one substrate": "an error of 0.44 eV, against a bar of 0.40 and 0.38 for predicting no change", "work of separation": "an error in a change of 1.04 J/m², against a bar of 0.45 and 0.54 for predicting no change"}}, "known_limit": "Against measurements of liquid metals on crystals with a gap, this method's works of separation did worse than predicting no change. They are those of ideal, clean faces, and can be many times the measured ones, above all on diamond, SiC and nitrides. Our DFT code often warns that a k-mesh, which is shifted off Γ, lacks the crystal's symmetry. For 107 bulk crystals with that warning, the HSE06 gaps were within 0.1 eV of VASP's. Its effect on the slabs is untested.", "warnings": ["Nothing tests how far the two crystals would react in time, or whether this interface could be grown. Other faces, endings or oxygen contents can give very different values."], "caution": "Some of these results are doubtful; see the notes after them.", "substrate": {"formula": "GaSb", "space_group": "F-43m", "lattice_lengths_A": [6.11, 6.11, 6.11], "face": "(110)", "cells_in_the_ending": 1, "outer_planes_before_relaxing": "GaSb, GaSb at 2.2 Å", "on_the_relaxed_bare_face": "each element's outermost atom lies at a depth of 0.0 Å for Sb and 0.8 Å for Ga", "hse06_gap_eV": 0.61, "r2scan_rvv10_gap_without_spin_orbit_coupling_eV": 0.49, "spin_orbit_coupling_included": true, "bare_ionisation_energy_eV": 4.56, "bare_electron_affinity_eV": 3.94}, "film": {"formula": "Hf3Si2", "space_group": "P4/mbm", "lattice_lengths_A": [6.986, 6.986, 3.644], "face": "(110)", "cells_in_the_ending": 1, "outer_planes_before_relaxing": "Hf, Hf₂ at 0.8 Å, Hf at 1.5 Å, Si at 2.0 Å", "on_the_relaxed_bare_face": "each element's outermost atom lies at a depth of 0.0 Å for Hf and 1.9 Å for Si", "note": "The lattice lengths are the unstrained crystal's, and the bare levels the strained film's.", "bare_work_function_eV": 4.16}, "fit": "3 cells of Hf₃Si₂(110) on 4 of GaSb(110), with [001] along [1-1-1], in 105.6 Å² and 178 atoms; the film is strained by +1.0% and −3.2% in the plane and +1.0% along its normal", "values": {"electron_barrier_eV": 0.72, "hole_barrier_eV": -0.11, "work_of_separation_J_per_m2": 2.52, "shortest_distance_across_A": 2.69, "interface_dipole_eV": -0.5}, "standard_errors": {"electron_barrier_eV": 0.2, "hole_barrier_eV": 0.2, "interface_dipole_eV": 0.2}, "definitions": {"electron_barrier_eV": "The substrate's conduction edge less the Fermi level.", "hole_barrier_eV": "The Fermi level less the substrate's valence edge.", "work_of_separation_J_per_m2": "The energy to part the interface into two relaxed slabs, with the film still strained.", "shortest_distance_across_A": "The shortest distance between an atom of the substrate and one of the film.", "interface_dipole_eV": "How far joining raises the film's levels against the substrate's, from where a common vacuum level puts them.", "standard_errors": "Rough allowances for tied endings, a field in a slab, charge in r²SCAN's bands or a semimetal's gap on the k-mesh. They aren't statistical, and leave out the method's own error."}, "search": ["the learned potential PET-MAD, with D3's dispersion, relaxed 30 placings of 3 pairs of endings, and has a work of separation of 2.50 J/m² for this one", "GaSb ends, before relaxing and in one cell of its face, in GaSb, GaSb at 2.2 Å", "Hf₃Si₂ ends, before relaxing and in one cell of its face, in Hf, Hf₂ at 0.8 Å, Hf at 1.5 Å, Si at 2.0 Å"], "other_endings": ["in the same DFT with Hf₃Si₂ ending in Si, Hf at 0.5 Å, Hf₂ at 1.2 Å, Hf at 2.0 Å, which ranks 0.33 J/m² behind: electron barrier 0.36 eV, hole barrier 0.25 eV, dipole +0.12 eV and work of separation 2.25 J/m², with a bare work function of 4.42 eV for Hf₃Si₂ and Si–Ga nearest across (its joined cell's furthest atom, of Ga, moved 1.07 Å)", "in the same DFT with Hf₃Si₂ ending in Si, Hf₂Si₂ at 1.2 Å, Si at 2.4 Å, Hf at 2.9 Å, which ranks 1.65 J/m² behind: electron barrier 0.27 eV, hole barrier 0.35 eV, dipole +0.42 eV and work of separation 0.87 J/m², with a bare work function of 4.63 eV for Hf₃Si₂ and Si–Ga nearest across (its joined cell's furthest atom, of Ga, moved 1.18 Å; less sure, for charge in r²SCAN's own bands)"], "bonding": "shortest distance across 2.69 Å (Hf–Ga, the film's atom first); contacts within 1.17 times their covalent radii and 0.7 Å of both atoms' shortest: Hf–Ga 16.1 per nm² at 2.69–3.33 Å, Hf–Sb 12.3 per nm² at 2.75–3.53 Å", "structure": {"cell_A": [[8.64, 6.11, 0.0], [-8.64, 6.11, 0.0], [0.0, 0.0, 51.2]], "symbols": "Ga Sb Ga Sb Ga Sb Ga Sb Ga Sb Ga Sb Ga Sb Ga Sb Ga Sb Ga Sb Ga Sb Ga Sb Ga Sb Ga Sb Ga Sb Ga Sb Ga Sb Ga Sb Ga Sb Ga Sb Ga Sb Ga Sb Ga Sb Ga Sb Ga Sb Ga Sb Ga Sb Ga Sb Ga Sb Ga Sb Ga Sb Ga Sb Ga Sb Ga Sb Ga Sb Ga Sb Ga Sb Ga Sb Ga Sb Ga Sb Ga Sb Ga Sb Ga Sb Ga Sb Si Hf Hf Si Si Si Hf Hf Hf Hf Si Hf Hf Si Si Si Hf Hf Hf Hf Si Hf Hf Si Si Si Hf Hf Hf Hf Si Hf Hf Si Si Si Hf Hf Hf Hf Si Hf Hf Si Si Si Hf Hf Hf Hf Si Hf Hf Si Si Si Hf Hf Hf Hf Si Hf Hf Si Si Si Hf Hf Hf Hf Si Hf Hf Si Si Si Hf Hf Hf Hf Si Hf Hf Si Si Si Hf Hf Hf Hf", "substrate_atoms": 88, "positions_from_the_learned_potential_A": [[-0.01, 6.57, 7.6], [-2.17, 7.85, 6.82], [-2.16, 9.14, 9.16], [0.0, 10.68, 9.29], [-4.32, 6.12, 11.43], [-2.16, 7.66, 11.39], [-2.16, 9.16, 13.58], [4.32, 4.58, 13.58], [-4.32, 6.11, 15.74], [-2.16, 7.64, 15.74], [-2.16, 9.16, 17.9], [4.32, 4.58, 17.9], [-4.32, 6.11, 20.06], [-2.16, 7.64, 20.06], [-2.16, 9.16, 22.22], [4.32, 4.58, 22.22], [-4.27, 6.14, 24.35], [-2.12, 7.67, 24.4], [-2.02, 9.17, 26.59], [4.25, 4.39, 26.3], [-5.08, 5.69, 28.92], [-1.99, 7.64, 28.79], [-4.33, 6.57, 7.6], [2.15, 1.74, 6.82], [2.16, 3.03, 9.16], [4.32, 4.57, 9.29], [0.0, 0.01, 11.43], [2.16, 1.55, 11.39], [2.16, 3.05, 13.58], [-0.0, 4.58, 13.58], [0.0, 0.0, 15.74], [2.16, 1.53, 15.74], [2.16, 3.05, 17.9], [-0.0, 4.58, 17.9], [0.0, 0.0, 20.06], [-6.48, 7.64, 20.06], [2.16, 3.05, 22.22], [-0.0, 4.58, 22.22], [8.39, 6.21, 24.32], [-6.55, 7.46, 24.22], [2.08, 2.85, 26.29], [0.15, 4.66, 26.62], [0.79, 11.51, 29.22], [1.83, 1.99, 28.79], [4.31, 6.57, 7.6], [2.15, 7.85, 6.82], [2.16, 9.14, 9.16], [-4.32, 4.57, 9.29], [0.0, 6.12, 11.43], [2.16, 7.66, 11.39], [2.16, 9.16, 13.58], [-0.0, 10.69, 13.58], [0.0, 6.11, 15.74], [2.16, 7.64, 15.74], [2.16, 9.16, 17.9], [-0.0, 10.69, 17.9], [0.0, 6.11, 20.06], [2.16, 7.64, 20.06], [2.16, 9.16, 22.22], [-0.0, 10.69, 22.22], [0.01, 6.14, 24.37], [2.21, 7.59, 24.31], [2.11, 9.43, 26.13], [-0.01, 10.94, 26.59], [2.19, 5.45, 28.21], [1.76, 8.29, 28.45], [-0.01, 0.46, 7.6], [-2.17, 1.74, 6.82], [-2.16, 3.03, 9.16], [0.0, 4.57, 9.29], [4.32, 6.12, 11.43], [-2.16, 1.55, 11.39], [-2.16, 3.05, 13.58], [-4.32, 4.58, 13.58], [4.32, 6.11, 15.74], [-2.16, 1.53, 15.74], [-2.16, 3.05, 17.9], [-4.32, 4.58, 17.9], [4.32, 6.11, 20.06], [6.48, 7.64, 20.06], [-2.16, 3.05, 22.22], [-4.32, 4.58, 22.22], [4.5, 6.23, 24.31], [-2.18, 1.84, 24.59], [-2.14, 4.12, 27.97], [-4.34, 4.75, 26.56], [4.77, 4.65, 28.9], [6.29, 7.06, 28.27], [-1.46, 3.84, 44.38], [-1.89, 1.4, 43.26], [-3.9, 4.25, 43.26], [0.73, 0.75, 43.21], [-6.52, 4.89, 43.21], [-1.46, 3.84, 42.01], [-0.02, 10.97, 41.52], [-2.9, 5.87, 40.75], [-0.02, 1.8, 40.75], [-2.9, 2.82, 40.0], [-7.22, 5.88, 39.48], [0.98, 9.55, 38.27], [7.62, 6.27, 38.27], [-2.17, 4.84, 38.27], [-0.75, 2.84, 38.27], [-7.22, 5.87, 37.04], [-2.9, 2.82, 36.54], [-0.02, 1.8, 35.78], [-2.9, 5.88, 35.78], [-0.01, 10.96, 35.02], [-1.45, 3.86, 34.53], [-1.87, 1.42, 33.36], [-3.88, 4.26, 33.31], [0.74, 0.78, 33.28], [-6.48, 4.88, 33.3], [-1.42, 3.86, 32.08], [-0.02, 10.94, 31.73], [-2.9, 5.87, 30.77], [-0.2, 1.72, 30.77], [-3.01, 2.9, 30.24], [4.3, 7.91, 44.38], [3.87, 5.47, 43.26], [1.86, 8.32, 43.26], [6.49, 4.82, 43.21], [-0.76, 8.97, 43.21], [4.3, 7.91, 42.01], [-2.9, 8.93, 41.52], [2.86, 9.94, 40.75], [5.74, 5.88, 40.75], [2.86, 6.89, 40.0], [-1.46, 9.95, 39.48], [-1.9, 7.51, 38.27], [4.74, 4.24, 38.27], [3.59, 8.91, 38.27], [5.01, 6.91, 38.27], [-1.46, 9.95, 37.04], [2.86, 6.89, 36.54], [5.74, 5.87, 35.78], [2.86, 9.95, 35.78], [-2.91, 8.92, 35.02], [4.3, 7.92, 34.57], [3.85, 5.48, 33.31], [1.86, 8.29, 33.32], [6.46, 4.82, 33.34], [-0.78, 8.92, 33.3], [4.34, 7.95, 32.21], [-2.88, 8.96, 31.5], [2.76, 9.87, 30.82], [5.92, 5.96, 30.91], [3.09, 6.81, 30.33], [1.42, 5.88, 44.38], [0.99, 3.43, 43.26], [-1.02, 6.28, 43.26], [3.61, 2.79, 43.21], [-3.64, 6.93, 43.21], [1.42, 5.88, 42.01], [-5.78, 6.9, 41.52], [-0.02, 7.91, 40.75], [2.86, 3.84, 40.75], [-0.02, 4.86, 40.0], [-4.34, 7.91, 39.48], [-4.78, 5.48, 38.27], [1.86, 2.2, 38.27], [0.71, 6.87, 38.27], [2.13, 4.88, 38.27], [-4.34, 7.91, 37.04], [-0.02, 4.86, 36.54], [2.86, 3.84, 35.78], [-0.02, 7.91, 35.78], [-5.76, 6.9, 35.01], [1.41, 5.86, 34.52], [0.98, 3.44, 33.28], [-1.02, 6.27, 33.28], [3.6, 2.8, 33.22], [-3.64, 6.93, 33.22], [1.37, 5.85, 32.05], [-5.8, 6.88, 31.49], [0.06, 7.95, 30.79], [2.83, 3.85, 30.78], [-0.07, 4.83, 30.0]], "relaxed_positions_A": [[-0.01, 6.57, 7.6], [-2.17, 7.85, 6.82], [-2.16, 9.14, 9.16], [0.0, 10.68, 9.29], [-4.32, 6.12, 11.43], [-2.16, 7.66, 11.39], [-2.16, 9.16, 13.58], [4.32, 4.58, 13.58], [-4.32, 6.11, 15.74], [-2.16, 7.64, 15.74], [-2.16, 9.16, 17.9], [4.32, 4.58, 17.9], [-4.32, 6.11, 20.06], [-2.16, 7.64, 20.06], [-2.16, 9.16, 22.22], [4.32, 4.58, 22.22], [-4.26, 6.13, 24.36], [-2.11, 7.66, 24.38], [-1.99, 9.15, 26.57], [4.26, 4.35, 26.29], [-5.03, 5.74, 28.94], [-2.0, 7.56, 28.79], [-4.33, 6.57, 7.6], [2.15, 1.74, 6.82], [2.16, 3.03, 9.16], [4.32, 4.57, 9.29], [0.0, 0.01, 11.43], [2.16, 1.55, 11.39], [2.16, 3.05, 13.58], [0.0, 4.58, 13.58], [0.0, 0.0, 15.74], [2.16, 1.53, 15.74], [2.16, 3.05, 17.9], [0.0, 4.58, 17.9], [0.0, 0.0, 20.06], [-6.48, 7.64, 20.06], [2.16, 3.05, 22.22], [0.0, 4.58, 22.22], [8.38, 6.22, 24.3], [-6.55, 7.44, 24.2], [2.06, 2.82, 26.29], [0.16, 4.67, 26.62], [0.81, 11.53, 29.25], [1.86, 2.03, 28.84], [4.31, 6.57, 7.6], [2.15, 7.85, 6.82], [2.16, 9.14, 9.16], [-4.32, 4.57, 9.29], [0.0, 6.12, 11.43], [2.16, 7.66, 11.39], [2.16, 9.16, 13.58], [0.0, 10.69, 13.58], [0.0, 6.11, 15.74], [2.16, 7.64, 15.74], [2.16, 9.16, 17.9], [0.0, 10.69, 17.9], [0.0, 6.11, 20.06], [2.16, 7.64, 20.06], [2.16, 9.16, 22.22], [0.0, 10.69, 22.22], [0.03, 6.13, 24.36], [2.21, 7.59, 24.3], [2.06, 9.42, 26.14], [-0.02, 10.99, 26.63], [2.23, 5.43, 28.17], [1.71, 8.27, 28.46], [-0.01, 0.46, 7.6], [-2.17, 1.74, 6.82], [-2.16, 3.03, 9.16], [0.0, 4.57, 9.29], [4.32, 6.12, 11.43], [-2.16, 1.55, 11.39], [-2.16, 3.05, 13.58], [-4.32, 4.58, 13.58], [4.32, 6.11, 15.74], [-2.16, 1.53, 15.74], [-2.16, 3.05, 17.9], [-4.32, 4.58, 17.9], [4.32, 6.11, 20.06], [6.48, 7.64, 20.06], [-2.16, 3.05, 22.22], [-4.32, 4.58, 22.22], [4.51, 6.22, 24.32], [-2.18, 1.87, 24.6], [-2.14, 4.38, 28.05], [-4.35, 4.71, 26.58], [4.77, 4.46, 28.94], [6.03, 6.9, 28.26], [-1.45, 3.8, 44.42], [-1.89, 1.36, 43.3], [-3.9, 4.21, 43.31], [0.73, 0.71, 43.26], [-6.52, 4.86, 43.25], [-1.45, 3.8, 42.06], [-0.02, 10.93, 41.56], [-2.89, 5.83, 40.79], [-0.02, 1.77, 40.79], [-2.89, 2.78, 40.05], [-7.21, 5.84, 39.53], [0.99, 9.51, 38.32], [7.63, 6.23, 38.32], [-2.16, 4.8, 38.32], [-0.74, 2.8, 38.32], [-7.21, 5.84, 37.09], [-2.89, 2.78, 36.59], [-0.01, 1.76, 35.82], [-2.89, 5.84, 35.82], [-0.01, 10.93, 35.05], [-1.45, 3.81, 34.57], [-1.86, 1.37, 33.38], [-3.87, 4.21, 33.35], [0.75, 0.75, 33.3], [-6.47, 4.84, 33.31], [-1.43, 3.8, 32.11], [-0.01, 10.91, 31.75], [-2.89, 5.8, 30.83], [-0.19, 1.67, 30.81], [-2.97, 2.84, 30.2], [4.31, 7.88, 44.42], [3.87, 5.43, 43.3], [1.86, 8.28, 43.31], [6.49, 4.79, 43.26], [-0.76, 8.93, 43.25], [4.31, 7.88, 42.06], [-2.9, 8.89, 41.56], [2.87, 9.91, 40.79], [5.74, 5.84, 40.79], [2.87, 6.86, 40.05], [-1.45, 9.91, 39.53], [-1.89, 7.48, 38.32], [4.75, 4.2, 38.32], [3.6, 8.87, 38.32], [5.02, 6.88, 38.32], [-1.45, 9.91, 37.09], [2.87, 6.86, 36.59], [5.75, 5.84, 35.82], [2.87, 9.91, 35.82], [-2.91, 8.88, 35.04], [4.3, 7.88, 34.6], [3.85, 5.44, 33.33], [1.86, 8.26, 33.32], [6.46, 4.78, 33.35], [-0.77, 8.87, 33.33], [4.36, 7.92, 32.22], [-2.89, 8.91, 31.51], [2.79, 9.84, 30.84], [5.91, 5.89, 30.93], [3.1, 6.79, 30.32], [1.43, 5.84, 44.42], [0.99, 3.4, 43.3], [-1.02, 6.24, 43.31], [3.61, 2.75, 43.26], [-3.64, 6.89, 43.25], [1.43, 5.84, 42.06], [-5.78, 6.86, 41.56], [-0.01, 7.87, 40.79], [2.86, 3.8, 40.79], [-0.01, 4.82, 40.05], [-4.33, 7.88, 39.53], [-4.77, 5.44, 38.32], [1.87, 2.16, 38.32], [0.72, 6.84, 38.32], [2.14, 4.84, 38.32], [-4.33, 7.87, 37.09], [-0.01, 4.82, 36.59], [2.87, 3.8, 35.82], [-0.01, 7.88, 35.82], [-5.76, 6.86, 35.04], [1.42, 5.83, 34.56], [0.98, 3.41, 33.31], [-1.02, 6.23, 33.31], [3.59, 2.76, 33.26], [-3.63, 6.87, 33.25], [1.37, 5.83, 32.07], [-5.8, 6.83, 31.48], [0.04, 7.92, 30.84], [2.86, 3.84, 30.84], [-0.06, 4.75, 30.02]], "largest_force_eV_per_A": 0.018}, "notes_on_the_results": {"warnings": ["The Fermi level has reached r²SCAN's own valence band, whose carriers hold it back, so the barriers are less sure. The edges are read just behind the relaxed atoms.", "A negative barrier's size isn't reliable, since the edges were corrected after the charge had settled, and the k-mesh misses the band's extremum. It means that there is little or no barrier, and that the other is about the gap.", "The joined cell has rearranged, moving an atom of Ga in GaSb by 2.4 Å, and another search could end elsewhere.", "The crystals have begun to react or mix, and the values include that. These atoms have lost at least half of their shortest bonds to their own crystal, and are bonded to the other: 1 Sb of GaSb (from Ga to Hf)."]}, "run_times": ["structure search with the learned potential PET-MAD and D3 (178 atoms): 263 s on 16 vCPUs (Intel Xeon).", "r²SCAN+rVV10 potentials and edges of a bulk crystal in our DFT code (2 atoms): 4 s on 16 vCPUs (AMD EPYC).", "HSE06 band edges of a bulk crystal in our DFT code (2 atoms): 8 s on 16 vCPUs (AMD EPYC).", "r²SCAN+rVV10 relaxation of a slab in our DFT code, 7 runs (88 to 178 atoms): 57 to 1,283 s each on 16 vCPUs (AMD EPYC, Intel Xeon).", "r²SCAN+rVV10 single point of a slab in our DFT code, 3 runs (178 atoms): 390 to 973 s each on 60 vCPUs (AMD EPYC, Intel Xeon).", "r²SCAN+rVV10 single point of a slab in our DFT code, 4 runs (88 to 90 atoms): 105 to 303 s each on 16 vCPUs (AMD EPYC, Intel Xeon)."]}